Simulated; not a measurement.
{"series": "Adsorption of CO on the H-ended close-packed faces of group IV", "what_changes": "the crystal", "about": "These values are gathered from the members' own records, and the series may have further members that aren't given here. A pair of members is compared in the methods that have both. The methods disagree on it if two put it in opposite orders, each by more than any stated margin, and it's otherwise too close to tell if one is within that margin. Signs are counted likewise. A percentage is null where the mean size is within the margin. Agreement between methods doesn't show that they're right.", "quantities": [{"quantity": "adsorption energy, in eV", "methods_and_checks": ["Plane-wave PAW DFT, with one adsorbate in a periodic slab's cell. A learned potential proposed the poses, r²SCAN+rVV10 relaxed the best, and the other functionals took its lowest structure, which they relaxed again on metals and left as it was elsewhere, so another form may be lower in them. Each value is for the lowest structure found in which the adsorbate stays whole, counted from the clean slab and the free adsorbate, and is negative for binding. A member that reacted in every start, or in effect in its lowest structure, is missing. Reactions weren't searched for and no barrier was calculated, so a member with no remark on a lower product may be only metastable too. Members can also differ in their cell, as each one's coverage shows, and unlike surfaces in their slab's thickness and in how fully they're ended."], "members": [{"member": "diamond(111), with one H on each top C atom", "note": "1.1 per nm²; no bond to the surface; its class is unchecked against measurements", "r²SCAN+rVV10": -0.1, "rev-vdW-DF2": -0.08, "RPBE-D3": -0.11, "HSE06-D3": -0.11, "ωB97M-V": -0.11}, {"member": "4H-SiC(000-1), with one H on each top C atom", "note": "1.0 per nm²; no bond to the surface; its class is unchecked against measurements", "r²SCAN+rVV10": -0.1, "rev-vdW-DF2": -0.1, "RPBE-D3": -0.13, "HSE06-D3": -0.14, "ωB97M-V": -0.11}, {"member": "4H-SiC(0001), with one H on each top Si atom", "note": "1.0 per nm²; no bond to the surface; its class is unchecked against measurements", "r²SCAN+rVV10": -0.07, "rev-vdW-DF2": -0.08, "RPBE-D3": -0.1, "HSE06-D3": -0.12, "ωB97M-V": -0.09}, {"member": "Si(111), with one H on each top Si atom", "note": "0.9 per nm²; no bond to the surface; its class is unchecked against measurements", "r²SCAN+rVV10": -0.07, "rev-vdW-DF2": -0.08, "RPBE-D3": -0.1, "HSE06-D3": -0.11, "ωB97M-V": -0.08}, {"member": "Ge(111), with one H on each top Ge atom", "note": "0.8 per nm²; no bond to the surface; its class is unchecked against measurements", "r²SCAN+rVV10": -0.07, "rev-vdW-DF2": -0.07, "RPBE-D3": -0.09, "HSE06-D3": -0.12, "ωB97M-V": -0.09}], "agreement": {"margin": 0.05, "all methods": {"on_each_member's_sign": {"agree": 5, "disagree": 0}, "on_each_pair's_order": {"agree": 0, "disagree": 0, "too_close_to_tell": 10}}, "rev-vdW-DF2 against r²SCAN+rVV10": {"on_each_member's_sign": {"agree": 5, "disagree": 0}, "on_each_pair's_order": {"agree": 0, "disagree": 0, "too_close_to_tell": 10}, "mean_difference": 0.0, "mean_absolute_difference_as_percent_of_the_mean_size": 9.8, "mean_absolute_difference_in_changes_between_members_as_percent_of_their_mean_size": null}, "RPBE-D3 against r²SCAN+rVV10": {"on_each_member's_sign": {"agree": 5, "disagree": 0}, "on_each_pair's_order": {"agree": 0, "disagree": 0, "too_close_to_tell": 10}, "mean_difference": -0.024, "mean_absolute_difference_as_percent_of_the_mean_size": 29.3, "mean_absolute_difference_in_changes_between_members_as_percent_of_their_mean_size": null}, "HSE06-D3 against r²SCAN+rVV10": {"on_each_member's_sign": {"agree": 5, "disagree": 0}, "on_each_pair's_order": {"agree": 0, "disagree": 0, "too_close_to_tell": 10}, "mean_difference": -0.038, "mean_absolute_difference_as_percent_of_the_mean_size": 46.3, "mean_absolute_difference_in_changes_between_members_as_percent_of_their_mean_size": null}, "ωB97M-V against r²SCAN+rVV10": {"on_each_member's_sign": {"agree": 5, "disagree": 0}, "on_each_pair's_order": {"agree": 0, "disagree": 0, "too_close_to_tell": 10}, "mean_difference": -0.014, "mean_absolute_difference_as_percent_of_the_mean_size": 17.1, "mean_absolute_difference_in_changes_between_members_as_percent_of_their_mean_size": null}}}]}